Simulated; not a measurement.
{"formula": "Tl3As2Br9", "space_group": "Cm", "property": "effective masses", "method": {"name": "r²SCAN+rVV10 without spin–orbit coupling or phonons, as the bare bands' conductivity masses, averaged over each edge's carriers at 300 K", "program": "The DFT code and BoltzTraP2 26.3.1", "known_error": "In our tests against HSE06 with spin–orbit coupling, r²SCAN's mean masses were 8% off for the electrons of 12 semiconductors and 13% off for the holes of nine, which were mostly too light."}, "notes": ["A carrier's mass is the harmonic mean over directions.", "The distance to the next band is the least at one k-point, among the states within 0.1 eV of the edge.", "Spin–orbit coupling on its heavy atoms can change the masses markedly.", "Coordinates of k are in the reciprocal axes of the conventional cell.", "The remaining notes are on the crystal's structure and ground state.", "Without spin–orbit coupling, the gap in r²SCAN+rVV10 of a halide of Tl or Pb is typically about 10% too narrow."], "caution": "The crystal's structure or ground state is in some doubt; see the notes after the results.", "structure": {"cell": {"a": 12.826, "b": 7.352, "c": 9.228, "beta": 90.37}, "sites": [["Tl", "2a", 0, 0, 0], ["Tl", "2a", 0.3242, 0, 0.6803], ["Tl", "2a", 0.6759, 0, 0.2916], ["As", "2a", 0.3336, 0, 0.1863], ["As", "2a", 0.6571, 0, 0.7974], ["Br", "2a", 0.164, 0, 0.322], ["Br", "2a", 0.5091, 0, 0.0168], ["Br", "2a", 0.8075, 0, 0.6317], ["Br", "4b", 0.0636, 0.2492, 0.6711], ["Br", "4b", 0.2604, 0.2509, 0.9792], ["Br", "4b", 0.4115, 0.2484, 0.3318]], "relaxed_in": "r²SCAN+rVV10", "starting_structure": "a guess, made by putting other elements into another crystal's structure, and relaxing or resizing it with learned potentials"}, "values": {"electron_mass_mₑ": 0.36, "electron_masses_by_direction_mₑ": {"along b": 0.29, "at 12° from the normal to the bc plane": 0.37, "at 12° from c": 0.48}, "electron_density_of_states_mass_mₑ": 0.37, "effective_density_of_conduction_states_at_300_K_per_cm3": 5.6e+18, "conduction_bottom_at": "Γ", "distance_to_the_next_conduction_band_eV": 0.71, "hole_mass_mₑ": 1.2, "hole_masses_by_direction_mₑ": {"at 8° from the normal to the ab plane": 0.67, "along b": 1.9, "at 8° from a": 2.4}, "hole_density_of_states_mass_mₑ": 2.6, "effective_density_of_valence_states_at_300_K_per_cm3": 1e+20, "valence_top_at": "near k = (0, 0.21, 0)", "distance_to_the_next_valence_band_eV": 0.58}, "ground_state": {"method": "r²SCAN+rVV10", "program": "dft", "energy_above_hull_meV_per_atom": 0, "magnetic_order": "none"}, "notes_on_the_results": {"notes": ["The remaining notes are on the crystal's structure and ground state.", "The crystal's relaxation moved far from the starting structure.", "The crystal's strongest bonds, judged by their lengths, formed layers before its relaxation, and now form a three-dimensional network."]}, "run_times": {"this_property": ["r²SCAN+rVV10 single point with band energies, 6 runs (14 atoms, 18 k-points): from 15 s (bands at 46 k-points) to 66 s (bands at 320 k-points) on 16 vCPUs (Intel Xeon), summing to 3.9 min.", "r²SCAN+rVV10 single point with band energies (14 atoms, 18 k-points, bands at 1 k-point): 15 s on 4 vCPUs (Intel Xeon).", "BoltzTraP2, band interpolation and Boltzmann transport (14 atoms, 5 bands, 598 irreducible k-points): 19 s on 4 vCPUs (Intel Xeon).", "Together these used 65 vCPU-minutes."]}}